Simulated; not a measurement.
{"formula": "Fr2LiAs", "space_group": "Cmcm", "property": "effective masses", "method": {"name": "r²SCAN+rVV10 without spin–orbit coupling or phonons, as the bare bands' conductivity masses, averaged over each edge's carriers at 300 K", "program": "The DFT code and BoltzTraP2 26.3.1", "known_error": "In our tests against HSE06 with spin–orbit coupling, r²SCAN's mean masses were 8% off for the electrons of 12 semiconductors and 13% off for the holes of nine, which were mostly too light."}, "notes": ["A carrier's mass is the harmonic mean over directions.", "The distance to the next band is the least at one k-point, among the states within 0.1 eV of the edge.", "The remaining notes are on the crystal's structure and ground state.", "Nearly all the compounds of Fr from which the hull is built are copies of like elements' compounds, so a missing competing phase is likelier than usual."], "caution": "The crystal's structure or ground state is in some doubt; see the notes after the results.", "values": {"electron_mass_mₑ": 0.16, "electron_masses_by_direction_mₑ": {"along a": 0.15, "along b": 0.16, "along c": 0.16}, "electron_density_of_states_mass_mₑ": 0.15, "effective_density_of_conduction_states_at_300_K_per_cm3": 1.5e+18, "conduction_bottom_at": "Γ", "distance_to_the_next_conduction_band_eV": 0.81, "hole_mass_mₑ": 2.4, "hole_masses_by_direction_mₑ": {"along a": 1.6, "along c": 2.2, "along b": 5.0}, "hole_density_of_states_mass_mₑ": 4.1, "effective_density_of_valence_states_at_300_K_per_cm3": 2.1e+20, "valence_top_at": "Γ", "distance_to_the_next_valence_band_eV": 0.0}, "structure": {"cell": {"a": 11.496, "b": 8.042, "c": 6.626}, "sites": [["Fr", "8g", 0.1678, 0.354, 0.25], ["Li", "4a", 0, 0, 0], ["As", "4c", 0, 0.772, 0.25]], "relaxed_in": "r²SCAN+rVV10", "starting_structure": "a guess, made by putting other elements into another crystal's structure, with its cell estimated from like compounds, by learned potentials and a fit to DFT's volumes"}, "ground_state": {"method": "r²SCAN+rVV10", "program": "dft", "energy_above_hull_meV_per_atom": 0, "magnetic_order": "none"}, "notes_on_the_results": {"notes": ["The remaining notes are on the crystal's structure and ground state.", "At its size, the gap in r²SCAN+rVV10 is typically 20 to 40% too narrow, by our tests, and can be under half the real one."]}, "run_times": {"this_property": ["r²SCAN+rVV10 single point with band energies (8 atoms, 72 k-points, bands at 39 k-points): 46 s on 4 vCPUs (Intel Xeon).", "r²SCAN+rVV10 single point with band energies, 5 runs (8 atoms, 72 k-points): from 21 s (bands at 253 k-points) to 54 s (bands at 320 k-points) on 16 vCPUs (Intel Xeon), summing to 3.3 min.", "BoltzTraP2, band interpolation and Boltzmann transport (8 atoms, 6 bands, 649 irreducible k-points): 21 s on 4 vCPUs (AMD EPYC).", "Together these used 57 vCPU-minutes."]}}